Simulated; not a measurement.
{"series": "Pairs of La on a site of Hf with a defect on a site of Hf in zircon-type HfSiO4, at the charge +1", "what_changes": "the partner", "about": "These values are gathered from the members' own records, and the series may have further members that aren't given here. A pair of members is compared in the methods that have both. The methods disagree on it if two put it in opposite orders, each by more than any stated margin, and it's otherwise too close to tell if one is within that margin. Signs are counted likewise. A percentage is null where the mean size is within the margin. Agreement between methods doesn't show that they're right.", "quantities": [{"quantity": "the relaxation volume with the Fermi level tied to the conduction band's edge, in Å³", "methods_and_checks": ["Plane-wave PAW DFT, from supercells' stresses, with each method on its own lattice. Against measurements, and as a share of their mean size, HSE06 missed the volumes of 12 dopants in Si, Ge, GaAs and diamond by 20% on average, the pressure shifts of 16 levels in Si, Ge, GaAs and InP by 19%, and the traceless dipoles of 6 defects in Si and diamond by 26%, with every clear sign right. Most of those levels' shifts are largely the band's own. No other host was checked, and so no oxide or nitride."], "members": [{"member": "Ti on a site of Hf", "HSE06": 16.3, "DD-r²SCAN": 16.4, "HSEsol": 15.1}, {"member": "Y on a site of Hf", "HSE06": 31.4, "DD-r²SCAN": 32.0, "HSEsol": 29.8}], "agreement": {"margin": 0.7, "all methods": {"on_each_member's_sign": {"agree": 2, "disagree": 0}, "on_each_pair's_order": {"agree": 1, "disagree": 0}}, "DD-r²SCAN against HSE06": {"on_each_member's_sign": {"agree": 2, "disagree": 0}, "on_each_pair's_order": {"agree": 1, "disagree": 0}, "mean_difference": 0.35, "mean_absolute_difference_as_percent_of_the_mean_size": 1.5, "mean_absolute_difference_in_changes_between_members_as_percent_of_their_mean_size": 3.3}, "HSEsol against HSE06": {"on_each_member's_sign": {"agree": 2, "disagree": 0}, "on_each_pair's_order": {"agree": 1, "disagree": 0}, "mean_difference": -1.4, "mean_absolute_difference_as_percent_of_the_mean_size": 5.9, "mean_absolute_difference_in_changes_between_members_as_percent_of_their_mean_size": 2.6}}}]}